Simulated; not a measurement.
{"material": "F-43m InP(110) on Pm-3m BaZrO₃(110)", "family": "junctions of semiconductors and insulators", "design": {"substrate": "BaZrO3", "film": "InP", "fit": 1}, "method": "One abrupt interface between two stoichiometric slabs in vacuum, at 0 K, with the film strained to the substrate. Indices are on the axes of each space group's standard setting. Each crystal was relaxed beforehand in r²SCAN+rVV10 in VASP. The learned potential PET-MAD ranked its faces and endings, and with D3 chose the arrangement, and but for magnetic metals and some other magnets set the film's thinning and inner displacements and each slab's far face, which DFT holds as they are. r²SCAN+rVV10 in our DFT code (PAW, 480 eV, dipole correction) relaxed up to 6 Å on each side of the interface, and the same atoms of each slab alone, for up to three pairs of endings. The values are those of the pair with the highest work of separation less the cost of its two cuts, which is the potential's less what the bare slabs gain in DFT. Band edges are those of the unstrained bulk crystals in HSE06, plus any spin–orbit shift from r²SCAN in VASP, lined up by the atoms' potentials in each slab's middle, and followed to the interface along any field there.", "check_against_measurements": {"summary": "The valence offsets were compared with published measurements on 103 pairs, whatever face was measured, and the conduction offsets on 40, many of them derived from measured gaps. They were 0.91 and 0.93 eV off (root mean square). Half of the valence offsets were within 0.38 eV, but 19 missed by over 1 eV, and the worst by 3.9 eV. Sorted afterwards, those with a face that is said to be made neutral by a partly filled plane, or with a warning of a field, did no better than predicting no change, and those with a gap of over 6 eV were about 1.2 eV off. The work and the dipole are unchecked. About a fifth of the library was added after this comparison: most of its magnets, ordered alloys and semimetals, every crystal of over 24 atoms, and those with Pr, Nd or a noble gas.", "properties": {"valence offset": {"bar": "missed, with a mean error in a change of 0.92 eV, against a bar of 0.35 and 1.76 for predicting no change", "least_change_taken_as_resolved": "0.95 eV"}, "conduction offset": {"bar": "missed, with a mean error in a change of 0.70 eV, against a bar of 0.35 and 1.42 for predicting no change", "least_change_taken_as_resolved": "0.95 eV"}}}, "known_limit": "Our DFT code often warns that a k-mesh, which is shifted off Γ, lacks the crystal's symmetry. For 107 bulk crystals with that warning, the HSE06 gaps were within 0.1 eV of VASP's. Its effect on the slabs is untested.", "warnings": ["Nothing tests how far the two crystals would react in time, or whether this interface could be grown. Other faces, endings or oxygen contents can give very different values."], "caution": "Some of these results are doubtful; see the notes after them.", "substrate": {"formula": "BaZrO3", "space_group": "Pm-3m", "lattice_lengths_A": [4.195, 4.195, 4.195], "face": "(110)", "cells_in_the_ending": 1, "outer_planes_before_relaxing": "O, BaZrO at 1.5 Å, O₂ at 3.0 Å (the cut goes through a plane of O₂, and leaves it partly filled, with O)", "on_the_relaxed_bare_face": "each element's outermost atom lies at a depth of 0.0 Å for O, 1.0 Å for Ba and 1.1 Å for Zr", "hse06_gap_eV": 4.68, "r2scan_rvv10_gap_without_spin_orbit_coupling_eV": 3.74, "spin_orbit_coupling_included": true, "bare_ionisation_energy_eV": 7.01, "bare_electron_affinity_eV": 2.33}, "film": {"formula": "InP", "space_group": "F-43m", "lattice_lengths_A": [5.886, 5.886, 5.886], "face": "(110)", "cells_in_the_ending": 1, "outer_planes_before_relaxing": "InP, InP at 2.1 Å", "on_the_relaxed_bare_face": "each element's outermost atom lies at a depth of 0.0 Å for P and 0.7 Å for In", "note": "The lattice lengths are the unstrained crystal's, and the bare levels the strained film's.", "hse06_gap_eV": 1.38, "r2scan_rvv10_gap_without_spin_orbit_coupling_eV": 1.06, "spin_orbit_coupling_included": true, "bare_ionisation_energy_eV": 5.64, "bare_electron_affinity_eV": 4.26}, "fit": "1 cell of InP(110) on 1 of BaZrO₃(110), with [1-10] along [001], in 24.9 Å² and 57 atoms; the film is strained by +0.8% and +0.8% in the plane and −0.5% along its normal", "values": {"valence_offset_eV": 2.64, "conduction_offset_eV": -0.66, "work_of_separation_J_per_m2": 1.24, "shortest_distance_across_A": 2.18, "interface_dipole_eV": 1.27, "alignment": "straddling (type I), with the lower conduction edge in InP and the higher valence edge in InP"}, "standard_errors": {}, "definitions": {"valence_offset_eV": "The film's valence edge less the substrate's.", "conduction_offset_eV": "The film's conduction edge less the substrate's.", "work_of_separation_J_per_m2": "The energy to part the interface into two relaxed slabs, with the film still strained.", "shortest_distance_across_A": "The shortest distance between an atom of the substrate and one of the film.", "interface_dipole_eV": "How far joining raises the film's levels against the substrate's, from where a common vacuum level puts them."}, "search": ["the learned potential PET-MAD, with D3's dispersion, relaxed 32 placings, and has a work of separation of 1.23 J/m² for this one", "BaZrO₃ ends, before relaxing and in one cell of its face, in O, BaZrO at 1.5 Å, O₂ at 3.0 Å (the cut goes through a plane of O₂, and leaves it partly filled, with O)", "InP ends, before relaxing and in one cell of its face, in InP, InP at 2.1 Å"], "other_endings": [], "bonding": "shortest distance across 2.18 Å (In–O, the film's atom first); contacts within 1.17 times their covalent radii and 0.7 Å of both atoms' shortest: In–O 4.0 per nm² at 2.18 Å, P–Zr 4.0 per nm² at 3.12 Å, P–Ba 4.0 per nm² at 3.33 Å", "structure": {"cell_A": [[4.195, 0.0, 0.0], [0.0, 5.932, 0.0], [0.0, 0.0, 56.0]], "symbols": "O Ba Zr O O O Ba Zr O O O Ba Zr O O O Ba Zr O O O Ba Zr O O O Ba Zr O O O Ba Zr O O In P In P In P In P In P In P In P In P In P In P In P", "substrate_atoms": 35, "positions_from_the_learned_potential_A": [[2.1, 4.79, 6.77], [0.0, 0.05, 7.77], [2.1, 3.19, 7.84], [0.0, 2.8, 7.71], [2.1, 1.33, 9.16], [2.1, 4.26, 9.49], [0.0, 2.97, 10.82], [2.1, 0.04, 10.77], [0.0, 5.91, 10.77], [2.1, 4.45, 12.27], [2.1, 1.48, 12.27], [0.0, 0.0, 13.75], [2.1, 2.97, 13.75], [0.0, 2.97, 13.75], [2.1, 1.48, 15.23], [2.1, 4.45, 15.23], [0.0, 2.97, 16.72], [2.1, 0.0, 16.72], [0.0, 0.0, 16.72], [2.1, 4.45, 18.2], [2.1, 1.48, 18.2], [0.0, 0.0, 19.68], [2.1, 2.97, 19.68], [0.0, 2.97, 19.68], [2.1, 1.48, 21.17], [2.1, 4.45, 21.17], [0.01, 3.0, 22.58], [2.09, 0.01, 22.66], [4.19, 5.93, 22.64], [2.14, 4.28, 23.96], [2.06, 1.24, 24.34], [4.14, 5.92, 25.71], [2.13, 3.03, 25.5], [0.01, 2.87, 25.35], [1.81, 4.51, 26.84], [0.96, 3.1, 48.58], [3.05, 1.87, 49.23], [3.06, 0.53, 47.03], [0.96, 5.0, 46.94], [0.95, 3.49, 44.85], [3.05, 2.01, 44.91], [3.05, 0.55, 42.82], [0.95, 5.01, 42.82], [0.95, 3.52, 40.75], [3.05, 2.04, 40.75], [3.05, 0.55, 38.68], [0.95, 5.01, 38.68], [0.95, 3.52, 36.61], [3.05, 2.04, 36.61], [3.05, 0.55, 34.54], [0.95, 5.01, 34.54], [0.95, 3.5, 32.49], [3.05, 2.03, 32.45], [3.04, 0.56, 30.34], [0.94, 5.04, 30.47], [1.04, 3.41, 28.56], [3.11, 1.94, 28.22]], "relaxed_positions_A": [[2.1, 4.79, 6.77], [0.0, 0.05, 7.77], [2.1, 3.19, 7.84], [0.0, 2.8, 7.71], [2.1, 1.33, 9.16], [2.1, 4.26, 9.49], [0.0, 2.97, 10.82], [2.1, 0.04, 10.77], [0.0, 5.91, 10.77], [2.1, 4.45, 12.27], [2.1, 1.48, 12.27], [0.0, 0.0, 13.75], [2.1, 2.97, 13.75], [0.0, 2.97, 13.75], [2.1, 1.48, 15.23], [2.1, 4.45, 15.23], [0.0, 2.97, 16.72], [2.1, 0.0, 16.72], [0.0, 0.0, 16.72], [2.1, 4.45, 18.2], [2.1, 1.48, 18.2], [0.0, 0.0, 19.68], [2.1, 2.97, 19.68], [0.0, 2.97, 19.68], [2.1, 1.48, 21.17], [2.1, 4.45, 21.17], [0.01, 2.99, 22.59], [2.09, 0.01, 22.66], [4.19, 5.94, 22.63], [2.14, 4.28, 23.96], [2.05, 1.23, 24.34], [4.14, 5.91, 25.72], [2.12, 3.03, 25.49], [0.0, 2.88, 25.35], [1.81, 4.5, 26.84], [0.98, 3.09, 48.61], [3.08, 1.87, 49.26], [3.08, 0.53, 47.06], [0.98, 5.0, 46.97], [0.98, 3.49, 44.88], [3.07, 2.01, 44.95], [3.07, 0.55, 42.85], [0.97, 5.01, 42.85], [0.97, 3.51, 40.78], [3.07, 2.04, 40.78], [3.07, 0.55, 38.71], [0.97, 5.01, 38.71], [0.97, 3.51, 36.64], [3.07, 2.04, 36.64], [3.07, 0.55, 34.57], [0.97, 5.01, 34.57], [0.97, 3.49, 32.52], [3.07, 2.02, 32.48], [3.06, 0.55, 30.36], [0.97, 5.03, 30.48], [1.08, 3.4, 28.58], [3.14, 1.92, 28.23]], "largest_force_eV_per_A": 0.063}, "notes_on_the_results": {"warnings": ["BaZrO₃'s bare levels, and so the dipole, are those of its partly filled plane, and may be far from a real surface's. So may the line-up, where the crystals hardly bond."]}, "run_times": ["structure search with the learned potential PET-MAD and D3 (57 atoms): 189 s on 16 vCPUs (AMD EPYC).", "r²SCAN+rVV10 potentials and edges of a bulk crystal in our DFT code, 2 runs (2 to 5 atoms): 5 to 13 s each on 16 vCPUs (AMD EPYC, Intel Xeon).", "HSE06 band edges of a bulk crystal in our DFT code, 2 runs (2 to 5 atoms): 5 to 19 s each on 16 vCPUs (AMD EPYC, Intel Xeon).", "r²SCAN+rVV10 relaxation of a slab in our DFT code, 3 runs (22 to 57 atoms): 36 to 111 s each on 16 vCPUs (AMD EPYC, Intel Xeon).", "r²SCAN+rVV10 single point of a slab in our DFT code, 3 runs (22 to 57 atoms): 17 to 45 s each on 16 vCPUs (AMD EPYC)."]}